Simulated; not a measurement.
{"material": "amorphous Si₇₁Sc₂₀La₉ oxide", "family": "silicate, aluminate and oxynitride glasses", "design": {"Al": 0, "Mg": 0, "Sr": 0, "La": 9, "Y": 0, "Sc": 20, "Ta": 0, "Ti": 0, "nitrogen": 0}, "nominal_atomic_percent": {"Si": 24.87, "Sc": 7.0, "La": 3.15, "O": 64.97}, "method": "One small cell of this glass, which a learned potential quenched from the melt. r²SCAN in the DFT code relaxed the atoms without spin, in a cell whose volume the potential had set, and HSE06 was run on the result. A gap lies between a cell's highest filled and lowest empty levels at Γ, so tail and defect states count. The formation energy is from the elements' crystals and O₂ and N₂ molecules, with no correction. The quench is many orders of magnitude faster than any real melt's, and the glass has no hydrogen or pores, so a deposited film may be denser or lighter. This composition may crystallise or unmix when it is really melted.", "check_against_measurements": "None of these values has been checked against measurements.", "atoms_in_the_cell": {"La": 2, "O": 52, "Sc": 6, "Si": 20}, "shows_crystalline_order": false, "formation_energy_ev_per_atom": -3.111, "r2scan_gap_ev": 4.308, "hse06_gap_ev": 5.946, "relaxation": {"converged": true, "steps": 9, "energy_change_ev": -0.149, "largest_force_left_ev_per_angstrom": 0.048}, "structure_from_the_learned_potential": {"cubic_cell_side_angstrom": 10.48, "positions_angstrom": {"La": [[1.382, 2.206, 9.725], [8.932, 5.709, 5.347]], "O": [[0.938, 1.279, 7.34], [5.0, 9.402, 4.894], [5.498, 7.223, 7.914], [6.352, 4.768, 0.683], [3.178, 10.232, 7.883], [8.549, 7.857, 5.605], [5.949, 6.529, 2.563], [6.46, 3.851, 8.567], [3.176, 2.188, 3.081], [9.589, 6.199, 7.73], [5.614, 10.462, 8.861], [3.84, 2.215, 8.599], [6.058, 1.286, 3.868], [8.561, 4.781, 9.81], [4.501, 6.818, 5.51], [5.65, 9.376, 2.453], [8.632, 0.207, 0.818], [2.387, 7.912, 0.444], [7.363, 2.476, 0.117], [8.574, 3.922, 7.314], [0.363, 6.477, 3.949], [9.837, 2.5, 0.912], [4.155, 4.926, 7.468], [8.453, 2.064, 3.174], [4.366, 4.408, 2.304], [10.12, 9.44, 4.169], [7.838, 8.045, 1.666], [3.441, 0.33, 10.44], [6.7, 4.006, 3.297], [2.46, 8.576, 5.427], [1.928, 0.961, 5.055], [3.406, 7.906, 3.231], [2.377, 3.35, 0.839], [6.518, 5.281, 6.338], [0.245, 8.631, 7.556], [1.988, 4.498, 3.221], [5.408, 8.116, 0.379], [7.622, 9.724, 4.03], [8.829, 0.115, 6.215], [0.396, 3.963, 8.645], [0.082, 2.924, 5.652], [9.89, 4.242, 2.963], [10.456, 7.355, 9.833], [2.288, 10.18, 2.718], [8.25, 8.314, 8.714], [0.766, 5.944, 1.365], [0.566, 1.719, 2.981], [0.266, 8.456, 1.778], [7.563, 2.937, 5.506], [5.418, 2.862, 6.583], [9.34, 1.561, 9.035], [2.71, 3.104, 6.423]], "Sc": [[6.33, 8.59, 9.027], [9.046, 9.437, 2.24], [1.34, 8.376, 3.602], [9.354, 1.837, 6.981], [3.593, 9.195, 1.265], [1.643, 9.784, 6.84]], "Si": [[5.127, 6.107, 6.846], [6.809, 3.73, 6.91], [7.143, 3.98, 10.018], [8.81, 9.378, 5.182], [2.018, 1.118, 3.402], [4.11, 0.524, 8.948], [6.256, 7.928, 1.748], [0.883, 7.425, 0.658], [6.042, 10.13, 3.877], [4.05, 3.289, 7.326], [7.106, 2.556, 3.967], [9.817, 2.653, 2.547], [9.717, 7.748, 8.445], [9.493, 4.725, 8.483], [5.858, 4.933, 2.215], [2.99, 3.609, 2.283], [8.716, 1.589, 0.038], [1.443, 2.203, 6.061], [0.674, 5.325, 2.844], [3.91, 8.14, 4.765]]}}, "structure_relaxed_by_dft": {"cubic_cell_side_angstrom": 10.48, "positions_angstrom": {"La": [[1.371, 2.24, 9.701], [9.001, 5.719, 5.376]], "O": [[0.874, 1.29, 7.294], [5.028, 9.381, 4.916], [5.507, 7.218, 7.923], [6.322, 4.759, 0.624], [3.059, 10.304, 8.011], [8.562, 7.836, 5.642], [5.957, 6.484, 2.537], [6.437, 3.784, 8.535], [3.207, 2.187, 3.053], [9.575, 6.2, 7.766], [5.599, 10.451, 8.796], [3.859, 2.248, 8.624], [6.099, 1.233, 3.861], [8.539, 4.717, 9.801], [4.473, 6.822, 5.54], [5.676, 9.326, 2.473], [8.598, 0.174, 0.809], [2.401, 8.039, 0.435], [7.322, 2.428, 0.109], [8.549, 3.918, 7.302], [0.369, 6.472, 3.957], [9.807, 2.479, 0.889], [4.154, 4.922, 7.486], [8.492, 2.086, 3.192], [4.315, 4.435, 2.209], [10.14, 9.41, 4.2], [7.867, 7.98, 1.698], [3.547, 0.386, 0.026], [6.631, 3.922, 3.214], [2.471, 8.628, 5.436], [1.924, 1.017, 5.044], [3.397, 7.878, 3.264], [2.264, 3.352, 0.878], [6.502, 5.282, 6.327], [0.216, 8.645, 7.562], [2.001, 4.487, 3.272], [5.446, 8.124, 0.38], [7.648, 9.658, 4.038], [8.811, 0.12, 6.212], [0.379, 3.976, 8.618], [0.068, 2.982, 5.635], [9.928, 4.266, 2.884], [10.476, 7.376, 9.857], [2.305, 10.179, 2.744], [8.252, 8.325, 8.761], [0.911, 6.003, 1.39], [0.601, 1.742, 2.944], [0.275, 8.467, 1.803], [7.543, 2.943, 5.475], [5.391, 2.862, 6.535], [9.314, 1.541, 9.027], [2.691, 3.106, 6.468]], "Sc": [[6.325, 8.599, 9.015], [9.043, 9.405, 2.23], [1.369, 8.393, 3.612], [9.343, 1.843, 6.972], [3.64, 9.256, 1.267], [1.626, 9.802, 6.868]], "Si": [[5.12, 6.109, 6.864], [6.787, 3.727, 6.875], [7.121, 3.925, 9.99], [8.839, 9.362, 5.203], [2.038, 1.131, 3.403], [4.124, 0.562, 8.983], [6.284, 7.894, 1.742], [0.923, 7.475, 0.67], [6.073, 10.074, 3.886], [4.053, 3.288, 7.334], [7.109, 2.531, 3.941], [9.845, 2.672, 2.515], [9.714, 7.761, 8.474], [9.469, 4.71, 8.482], [5.823, 4.902, 2.155], [2.958, 3.609, 2.283], [8.687, 1.556, 0.029], [1.416, 2.236, 6.053], [0.714, 5.343, 2.842], [3.906, 8.145, 4.787]]}}, "run_times": ["a learned potential's quench at 7 K/ps in LAMMPS, 4 melts to a run, 4 runs (400 to 402 atoms): 5,274 to 5,338 s each on 4 vCPUs (AMD EPYC).", "a learned potential's quench of 6 small cells in LAMMPS (80 atoms): 245 s on 4 vCPUs (AMD EPYC).", "r²SCAN relaxation, 6 runs (80 atoms): 33 to 63 s each on 16 vCPUs (AMD EPYC, Intel Xeon).", "r²SCAN single point, 6 runs (80 atoms): 6 to 15 s each on 16 vCPUs (AMD EPYC, Intel Xeon).", "HSE06 single point, 6 runs (80 atoms): 12 to 16 s each on 16 vCPUs (AMD EPYC)."]}